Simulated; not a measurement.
{"material": "P-3m1 Ge₂Sb₂Te₅(0001) on Fd-3m C(111)", "family": "junctions of semiconductors and insulators", "design": {"substrate": "C", "film": "Ge2Sb2Te5", "fit": 1}, "method": "One abrupt interface between two stoichiometric slabs in vacuum, at 0 K, with the film strained to the substrate. Indices are on the axes of each space group's standard setting. Each crystal was relaxed beforehand in r²SCAN+rVV10 in VASP. The learned potential PET-MAD ranked its faces and endings, and with D3 chose the arrangement, and but for magnetic metals and some other magnets set the film's thinning and inner displacements and each slab's far face, which DFT holds as they are. r²SCAN+rVV10 in our DFT code (PAW, 480 eV, dipole correction) relaxed up to 6 Å on each side of the interface, and the same atoms of each slab alone, for up to three pairs of endings. The values are those of the pair with the highest work of separation less the cost of its two cuts, which is the potential's less what the bare slabs gain in DFT. A bare slab of diamond, Si, Ge or SiC is then run again, as a single point, from parallel spins on its atoms that lack a fourth neighbour. If that lowers it by over 0.02 J/m², the joined cell is run from the same start. A cell that spin lowers by over 0.005 J/m², and leaves with a force of over 0.3 eV/Å, is relaxed again with it, and each cell's lowest state counts. That is done for the first pair of endings, and for any other that trails it by less than the first's bare slabs gain plus 0.15 J/m², and their ranking then counts each joined cell's gain too. Band edges are those of the unstrained bulk crystals in HSE06, plus any spin–orbit shift, lined up by the atoms' potentials in each slab's middle, and followed to the interface along any field there. The spin–orbit shifts of Ge₂Sb₂Te₅ are HSE06's own, on that build. They're how far the whole zone's edges move, against the mean potential, when the coupling is turned on.", "check_against_measurements": {"summary": "The valence offsets were compared with published measurements on 103 pairs, whatever face was measured, and the conduction offsets on 40, many of them derived from measured gaps. They were 0.91 and 0.93 eV off (root mean square). Half of the valence offsets were within 0.38 eV, but 19 missed by over 1 eV, and the worst by 3.9 eV. Sorted afterwards, those with a face that is said to be made neutral by a partly filled plane, or with a warning of a field, did no better than predicting no change, and those with a gap of over 6 eV were about 1.2 eV off. The work and the dipole are unchecked. About a fifth of the library was added after this comparison: most of its magnets, ordered alloys and semimetals, every crystal of over 24 atoms, and those with Pr, Nd or a noble gas.", "properties": {"valence offset": {"bar": "missed, with a mean error in a change of 0.92 eV, against a bar of 0.35 and 1.76 for predicting no change", "least_change_taken_as_resolved": "0.95 eV"}, "conduction offset": {"bar": "missed, with a mean error in a change of 0.70 eV, against a bar of 0.35 and 1.42 for predicting no change", "least_change_taken_as_resolved": "0.95 eV"}}}, "known_limit": "Our DFT code often warns that a k-mesh, which is shifted off Γ, lacks the crystal's symmetry. For 107 bulk crystals with that warning, the HSE06 gaps were within 0.1 eV of VASP's. Its effect on the slabs is untested.", "warnings": ["Ge₂Sb₂Te₅ is a small ordered cell, which stands for a crystal whose mixed atoms are usually disordered. Its gap and band edges may differ from a random one's by a few tenths of an eV.", "Nothing tests how far the two crystals would react in time, or whether this interface could be grown. Other faces, endings or oxygen contents can give very different values."], "caution": "Some of these results are doubtful; see the notes after them.", "substrate": {"formula": "C", "space_group": "Fd-3m", "lattice_lengths_A": [3.559, 3.559, 3.559], "face": "(111)", "cells_in_the_ending": 1, "outer_planes_before_relaxing": "C, C at 0.5 Å, C at 2.1 Å, C at 2.6 Å", "hse06_gap_eV": 5.3, "r2scan_rvv10_gap_without_spin_orbit_coupling_eV": 4.34, "spin_orbit_coupling_included": false, "bare_ionisation_energy_eV": null, "bare_electron_affinity_eV": null}, "film": {"formula": "Ge2Sb2Te5", "space_group": "P-3m1", "lattice_lengths_A": [4.243, 4.243, 17.33], "face": "(0001)", "cells_in_the_ending": 1, "outer_planes_before_relaxing": "Te, Sb at 1.7 Å", "on_the_relaxed_bare_face": "each element's outermost atom lies at a depth of 0.0 Å for Te, 1.7 Å for Sb and 5.3 Å for Ge", "note": "The lattice lengths are the unstrained crystal's, and the bare levels the strained film's.", "hse06_gap_eV": 0.3, "r2scan_rvv10_gap_without_spin_orbit_coupling_eV": 0.37, "spin_orbit_coupling_included": true, "bare_ionisation_energy_eV": 4.79, "bare_electron_affinity_eV": 4.48}, "fit": "1 cell of Ge₂Sb₂Te₅(0001) on 3 of C(111), with [2-1-10] along [1-21], in 16.5 Å² and 63 atoms; the film is strained by +2.7% and +2.7% in the plane and −2.5% along its normal", "values": {"valence_offset_eV": null, "conduction_offset_eV": null, "work_of_separation_J_per_m2": null, "shortest_distance_across_A": null, "interface_dipole_eV": null, "alignment": null}, "standard_errors": {}, "definitions": {"valence_offset_eV": "The film's valence edge less the substrate's.", "conduction_offset_eV": "The film's conduction edge less the substrate's.", "work_of_separation_J_per_m2": "The energy to part the interface into two relaxed slabs, with the film still strained.", "shortest_distance_across_A": "The shortest distance between an atom of the substrate and one of the film.", "interface_dipole_eV": "How far joining raises the film's levels against the substrate's, from where a common vacuum level puts them."}, "search": ["C ends, before relaxing and in one cell of its face, in C, C at 0.5 Å, C at 2.1 Å, C at 2.6 Å", "Ge₂Sb₂Te₅ ends, before relaxing and in one cell of its face, in Te, Sb at 1.7 Å", "the far face of C, away from the interface, is capped with hydrogen, which the count of atoms includes"], "other_endings": [], "bonding": null, "structure": {"cell_A": [[0.0, 4.359, 0.0], [-3.775, -2.179, 0.0], [0.0, 0.0, 60.48]], "symbols": "C C C C C C C C C C C C C C H C C C C C C C C C C C C C C H C C C C C C C C C C C C C C H Te Sb Te Ge Te Ge Te Sb Te Te Sb Te Ge Te Ge Te Sb Te", "substrate_atoms": 45, "positions_from_the_learned_potential_A": [[-1.26, 0.73, 7.94], [-2.52, 1.45, 8.42], [-2.52, 1.45, 9.96], [-2.52, -0.0, 10.48], [-2.52, 0.0, 12.01], [-1.26, 0.73, 12.53], [-1.26, 0.73, 14.07], [-2.52, 1.45, 14.58], [-2.52, 1.45, 16.12], [-2.52, 0.0, 16.64], [-2.52, 0.01, 18.18], [-1.26, 0.73, 18.69], [-1.26, 0.73, 20.35], [-2.51, 1.5, 20.72], [-1.26, 0.73, 6.84], [-2.52, 2.91, 7.94], [-3.77, -0.73, 8.42], [-3.77, -0.73, 9.96], [-3.77, 2.18, 10.48], [0.0, 0.0, 12.01], [-2.52, -1.45, 12.53], [-2.52, -1.45, 14.07], [0.0, 1.45, 14.58], [0.0, 1.45, 16.12], [0.0, 0.0, 16.64], [-0.01, -0.0, 18.18], [-2.52, -1.45, 18.65], [-2.52, -1.45, 20.15], [-3.74, -0.75, 20.72], [-2.51, 2.91, 6.84], [-3.77, 0.73, 7.94], [-1.26, 3.63, 8.42], [-1.26, 3.63, 9.96], [-1.26, 2.18, 10.48], [-1.26, 2.18, 12.01], [-0.0, 2.91, 12.53], [-0.0, 2.91, 14.07], [-1.26, -0.73, 14.58], [-1.26, -0.73, 16.12], [-1.26, 2.18, 16.64], [-1.25, 2.18, 18.18], [-0.0, 2.91, 18.7], [-0.0, 2.9, 20.36], [-1.3, -0.75, 20.72], [-3.77, 0.73, 6.84], [-1.19, 0.68, 53.64], [-3.71, 0.69, 51.99], [-2.45, 2.86, 50.02], [-1.2, 0.69, 48.39], [-3.71, 0.68, 46.7], [-2.46, 2.87, 45.02], [-1.2, 0.68, 43.39], [-3.71, 0.69, 41.41], [-2.46, 2.86, 39.76], [-1.2, 0.68, 36.75], [-3.72, 0.68, 35.1], [-2.46, 2.86, 33.12], [-1.2, 0.69, 31.5], [-3.71, 0.68, 29.81], [-2.46, 2.87, 28.13], [-1.19, 0.67, 26.52], [-3.75, 0.71, 24.59], [-2.49, 2.89, 22.7]], "relaxed_positions_A": [[-1.26, 0.73, 7.94], [-2.52, 1.45, 8.42], [-2.52, 1.45, 9.96], [-2.52, -0.0, 10.48], [-2.52, 0.0, 12.01], [-1.26, 0.73, 12.53], [-1.26, 0.73, 14.07], [-2.52, 1.45, 14.58], [-2.52, 1.45, 16.12], [-2.52, 0.0, 16.64], [-2.52, 0.0, 18.19], [-1.26, 0.73, 18.7], [-1.26, 0.72, 20.33], [-2.51, 1.49, 20.71], [-1.26, 0.73, 6.84], [-2.52, 2.91, 7.94], [-3.77, -0.73, 8.42], [-3.77, -0.73, 9.96], [-3.77, 2.18, 10.48], [0.0, 0.0, 12.01], [-2.52, -1.45, 12.53], [-2.52, -1.45, 14.07], [0.0, 1.45, 14.58], [0.0, 1.45, 16.12], [0.0, 0.0, 16.64], [-0.0, -0.0, 18.19], [-2.52, -1.45, 18.66], [-2.51, -1.46, 20.18], [-3.74, -0.75, 20.72], [-2.51, 2.91, 6.84], [-3.77, 0.73, 7.94], [-1.26, 3.63, 8.42], [-1.26, 3.63, 9.96], [-1.26, 2.18, 10.48], [-1.26, 2.18, 12.01], [0.0, 2.91, 12.53], [0.0, 2.91, 14.07], [-1.26, -0.73, 14.58], [-1.26, -0.73, 16.12], [-1.26, 2.18, 16.64], [-1.25, 2.18, 18.19], [0.0, 2.9, 18.7], [0.0, 2.9, 20.35], [-1.29, -0.74, 20.71], [-3.77, 0.73, 6.84], [-1.22, 0.7, 53.54], [-3.74, 0.71, 51.89], [-2.48, 2.88, 49.92], [-1.23, 0.71, 48.29], [-3.74, 0.7, 46.61], [-2.49, 2.89, 44.92], [-1.23, 0.7, 43.29], [-3.74, 0.71, 41.32], [-2.49, 2.88, 39.66], [-1.23, 0.7, 36.65], [-3.75, 0.7, 35.0], [-2.49, 2.88, 33.03], [-1.23, 0.71, 31.4], [-3.74, 0.7, 29.72], [-2.49, 2.89, 28.03], [-1.21, 0.74, 26.44], [-3.79, 0.73, 24.5], [-2.53, 2.92, 22.76]], "largest_force_eV_per_A": 0.049}, "spins_of_the_dangling_bonds": ["from a start with parallel spins, and in our DFT code's spheres, the 3 atoms with dangling bonds on C's joining face keep 0.37 µB when it's bare, and 0.04 to 0.07 µB in the joined cell", "spin on the dangling bonds of its joining face lowers C's bare slab by 1.25 J/m², once it's relaxed again", "starting the dangling bonds with spin lowers the joined cell by 0.03 J/m²"], "notes_on_the_results": {"warnings": ["Alone, the slab of C has states deep in its gap, as a face that isn't fully reconstructed does. Its bare levels, the dipole and the work may therefore be far from a real surface's, and so may the line-up where the crystals hardly bond.", "Spin–orbit coupling may close or invert Ge₂Sb₂Te₅'s gap, so its edges may be out by a few tenths of an eV.", "The joined cell has next to no gap in r²SCAN, so the offsets depend on how the states there are filled.", "The dangling bonds' spins were started only in the collinear ways that the method names, on structures that were found without them. r²SCAN often favours magnetism too much, and the real face may have none.", "The comparison with measurements had no search of the whole zone, and took every spin–orbit shift from r²SCAN, so it doesn't test how the edges of Ge₂Sb₂Te₅ are found here."], "why_null": "Values of bare_ionisation_energy_eV, bare_electron_affinity_eV, work_of_separation_J_per_m2, interface_dipole_eV, valence_offset_eV, conduction_offset_eV, shortest_distance_across_A, alignment and bonding that aren't known to be sound are left out."}, "run_times": ["structure search with the learned potential PET-MAD and D3 (63 atoms): 163 s on 16 vCPUs (AMD EPYC).", "r²SCAN+rVV10 potentials and edges of a bulk crystal in our DFT code, 2 runs (2 to 9 atoms): 7 to 9 s each on 16 vCPUs (AMD EPYC).", "HSE06 band edges of a bulk crystal in our DFT code, 2 runs (2 to 9 atoms): 4 to 17 s each on 16 vCPUs (AMD EPYC).", "r²SCAN+rVV10 relaxation of a slab in our DFT code, 4 runs (18 to 63 atoms): 42 to 150 s each on 16 vCPUs (AMD EPYC, Intel Xeon).", "r²SCAN+rVV10 single point of a slab in our DFT code, 3 runs (18 to 63 atoms): 12 to 45 s each on 16 vCPUs (AMD EPYC, Intel Xeon).", "r²SCAN+rVV10 single point of a slab, from further starts of its spins, in our DFT code, 3 runs (45 to 63 atoms): 28 to 136 s each on 16 vCPUs (AMD EPYC, Intel Xeon).", "r²SCAN+rVV10 relaxation of a slab, from further starts of its spins, in our DFT code (45 atoms): 260 s on 16 vCPUs (Intel Xeon).", "HSE06 band edges of C, at listed points and over the zone, in our DFT code (2 atoms): 6 s on 16 vCPUs (AMD EPYC).", "HSE06 band edges of Ge₂Sb₂Te₅, at listed points and over the zone, in our DFT code (9 atoms): 21 s on 16 vCPUs (Intel Xeon).", "HSE06 band edges of Ge₂Sb₂Te₅ over the zone, without and with spin–orbit coupling, each started from r²SCAN, in our DFT code (9 atoms): 351 s on 16 vCPUs (Intel Xeon)."]}